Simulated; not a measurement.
{"material": "R3c BiFeO₃(11-20) on P-43m Cu₃NbS₄(110)", "family": "junctions of semiconductors and insulators", "design": {"substrate": "Cu3NbS4", "film": "BiFeO3", "fit": 1}, "method": "One abrupt interface between two stoichiometric slabs in vacuum, at 0 K, with the film strained to the substrate. Indices are on the axes of each space group's standard setting. Each crystal was relaxed beforehand in r²SCAN+rVV10 in VASP. The learned potential PET-MAD ranked its faces and endings, and with D3 chose the arrangement, and but for magnetic metals and some other magnets set the film's thinning and inner displacements and each slab's far face, which DFT holds as they are. r²SCAN+rVV10 in our DFT code (PAW, 480 eV, dipole correction) relaxed up to 6 Å on each side of the interface, and the same atoms of each slab alone, for up to three pairs of endings. The values are those of the pair with the highest work of separation less the cost of its two cuts, which is the potential's less what the bare slabs gain in DFT. That pair's bare substrate is then looked up in a table, made once beforehand, of the slabs that this library's calculations relaxed for the same cut of that face. The lowest in the same cell and on the same k-mesh is taken, unless one on another mesh, or in a smaller cell that tiles this one, is clearly lower. Any with more paired anions is passed over. The table's slab is run as it stands, in this cell and on this k-mesh, and here it's 0.22 J/m² lower than the search's own. So the work of separation, the substrate's bare levels and the dipole are that slab's. The field that carries the joined cell's band edges to the interface is still fitted with the search's own slab. That pair's bare film is then compared, by its shape, with a table, made once beforehand, of the substrates that this library's calculations relaxed for the same cut of its face. Here the most like of them lies clearly above the lowest in a cell that tiles this one, of those with no more paired anions. So the film is also started from that lowest slab, strained to fit, and relaxed and run in the same way as the search's. It ends 0.17 J/m² lower, so the work of separation, the film's bare levels and the dipole are that film's. The field that carries the film's band edges to the interface in the joined cell is still fitted with the search's own film. Band edges are those of the unstrained bulk crystals in HSE06, plus any spin–orbit shift, lined up by the atoms' potentials in each slab's middle, and followed to the interface along any field there. The spin–orbit shifts of Cu₃NbS₄ are from r²SCAN in VASP.", "check_against_measurements": {"summary": "The valence offsets were compared with published measurements on 103 pairs, whatever face was measured, and the conduction offsets on 40, many of them derived from measured gaps. They were 0.91 and 0.93 eV off (root mean square). Half of the valence offsets were within 0.38 eV, but 19 missed by over 1 eV, and the worst by 3.9 eV. Sorted afterwards, those with a face that is said to be made neutral by a partly filled plane, or with a warning of a field, did no better than predicting no change, and those with a gap of over 6 eV were about 1.2 eV off. The work and the dipole are unchecked. About a fifth of the library was added after this comparison: most of its magnets, ordered alloys and semimetals, every crystal of over 24 atoms, and those with Pr, Nd or a noble gas.", "properties": {"valence offset": {"bar": "missed, with a mean error in a change of 0.92 eV, against a bar of 0.35 and 1.76 for predicting no change", "least_change_taken_as_resolved": "0.95 eV"}, "conduction offset": {"bar": "missed, with a mean error in a change of 0.70 eV, against a bar of 0.35 and 1.42 for predicting no change", "least_change_taken_as_resolved": "0.95 eV"}}}, "known_limit": "Our DFT code often warns that a k-mesh, which is shifted off Γ, lacks the crystal's symmetry. For 107 bulk crystals with that warning, the HSE06 gaps were within 0.1 eV of VASP's. Its effect on the slabs is untested.", "warnings": ["HSE06 can miss a magnet's gap by over 1 eV. It makes those of iron(III)'s and chromium(III)'s oxides too wide, and those of manganese(II)'s compounds too narrow.", "Nothing tests how far the two crystals would react in time, or whether this interface could be grown. Other faces, endings or oxygen contents can give very different values."], "caution": "Some of these results are doubtful; see the notes after them.", "substrate": {"formula": "Cu3NbS4", "space_group": "P-43m", "lattice_lengths_A": [5.448, 5.448, 5.448], "face": "(110)", "cells_in_the_ending": 1, "outer_planes_before_relaxing": "CuS, CuNbS₂ at 1.9 Å (the cut goes through a plane of Cu₂S₂, and leaves it partly filled, with CuS)", "on_the_relaxed_bare_face": "each element's outermost atom lies at a depth of 0.0 Å for S, 1.7 Å for Nb and 1.9 Å for Cu", "hse06_gap_eV": 2.58, "r2scan_rvv10_gap_without_spin_orbit_coupling_eV": 1.81, "spin_orbit_coupling_included": true, "bare_ionisation_energy_eV": 7.5, "bare_electron_affinity_eV": 4.92}, "film": {"formula": "BiFeO3", "space_group": "R3c", "lattice_lengths_A": [5.558, 5.558, 13.717], "face": "(11-20)", "cells_in_the_ending": 1, "outer_planes_before_relaxing": "O₂, O at 0.9 Å, Bi₂Fe₂ at 1.3 Å, O at 1.7 Å (the cut goes through a plane of O₃, and leaves it partly filled, with O₂)", "on_the_relaxed_bare_face": "each element's outermost atom lies at a depth of 0.0 Å for O, 0.6 Å for Bi and 1.3 Å for Fe", "space_group_note": "The group is that without the spins. The cell was relaxed in a magnetic order of lower symmetry.", "note": "The lattice lengths are the unstrained crystal's, and the bare levels the strained film's.", "hse06_gap_eV": 3.37, "r2scan_rvv10_gap_without_spin_orbit_coupling_eV": 1.89, "spin_orbit_coupling_included": false, "bare_ionisation_energy_eV": 6.21, "bare_electron_affinity_eV": 2.84}, "fit": "1 cell of BiFeO₃(11-20) on 1 of Cu₃NbS₄(110), with [1-10-1] along [001], in 42.0 Å² and 110 atoms; the film is strained by −2.0% and −2.7% in the plane and +1.3% along its normal", "values": {"valence_offset_eV": -1.38, "conduction_offset_eV": -0.59, "work_of_separation_J_per_m2": 0.75, "shortest_distance_across_A": 1.93, "interface_dipole_eV": -2.67, "alignment": "staggered (type II), with the lower conduction edge in BiFeO₃ and the higher valence edge in Cu₃NbS₄"}, "standard_errors": {}, "definitions": {"valence_offset_eV": "The film's valence edge less the substrate's.", "conduction_offset_eV": "The film's conduction edge less the substrate's.", "work_of_separation_J_per_m2": "The energy to part the interface into two relaxed slabs, with the film still strained.", "shortest_distance_across_A": "The shortest distance between an atom of the substrate and one of the film.", "interface_dipole_eV": "How far joining raises the film's levels against the substrate's, from where a common vacuum level puts them."}, "search": ["the learned potential PET-MAD, with D3's dispersion, relaxed 96 placings of 3 pairs of endings, and has a work of separation of 1.23 J/m² for this one, against its own bare slabs", "Cu₃NbS₄ ends, before relaxing and in one cell of its face, in CuS, CuNbS₂ at 1.9 Å (the cut goes through a plane of Cu₂S₂, and leaves it partly filled, with CuS)", "BiFeO₃ ends, before relaxing and in one cell of its face, in O₂, O at 0.9 Å, Bi₂Fe₂ at 1.3 Å, O at 1.7 Å (the cut goes through a plane of O₃, and leaves it partly filled, with O₂)", "the potential has no spin, and was given Ga in place of Fe"], "other_endings": ["with BiFeO₃ ending in O, O at 0.4 Å, O at 1.3 Å, Bi₂Fe₂ at 1.7 Å (the cut goes through a plane of O₂, and leaves it partly filled, with O), the search's own cells rank 0.10 J/m² behind in the same DFT, and that pair was taken no further", "with BiFeO₃ ending in O, O at 0.4 Å, O at 1.1 Å, Bi₂Fe₂ at 1.5 Å (the cut goes through a plane of O₃, and leaves it partly filled, with O), the search's own cells rank 0.30 J/m² behind in the same DFT, and that pair was taken no further"], "bonding": "shortest distance across 1.93 Å (O–Cu, the film's atom first); contacts within 1.17 times their covalent radii and 0.7 Å of both atoms' shortest: O–Cu 2.4 per nm² at 1.93 Å, O–Nb 2.4 per nm² at 2.03 Å, Fe–S 2.4 per nm² at 2.41 Å", "magnetism": ["bulk BiFeO₃ is antiferromagnetic, with 4.0 µB on Fe, which came lowest from 6 collinear starts in VASP's r²SCAN before it was relaxed, by 89 meV for each magnetic atom; longer and non-collinear orders weren't tried, and the real crystal's may differ", "in our DFT code's spheres, which differ from VASP's, its magnetic atoms nearest the interface have 3.6 µB on Fe, against 3.4 to 3.6 µB on Fe at the bare face; inside the slab they have 3.7 µB on Fe", "BiFeO₃'s cells are counted as magnetic ones, and its slab's moments needn't cancel", "BiFeO₃'s edges leave out spin–orbit coupling", "with spins started as in the bulk, the joined cell has 0.0 µB, and its parts 0.0"], "moments_of_the_structures_atoms_bohr_magnetons": [0.0, 0.0, -0.0, -0.0, 0.0, -0.0, 0.0, 0.0, 0.0, -0.0, -0.0, -0.0, -0.0, 0.0, -0.0, 0.0, 0.0, -0.0, -0.0, -0.0, 0.0, 0.0, -0.0, -0.0, 0.0, -0.0, -0.0, 0.0, -0.0, 0.0, -0.0, -0.0, -0.01, -0.01, -0.03, -0.0, -0.0, -0.01, -0.06, 0.04, -0.19, 0.21, -0.14, -0.0, -0.0, 3.48, -3.5, 0.01, 0.16, 0.07, 0.03, -0.06, -0.06, -0.0, 0.0, 3.66, -3.69, 0.04, 0.05, 0.04, -0.07, -0.05, -0.04, -0.0, 0.0, 3.71, -3.71, 0.04, 0.05, 0.06, -0.06, -0.05, -0.05, -0.0, 0.0, 3.71, -3.71, 0.04, 0.06, 0.06, -0.06, -0.05, -0.05, -0.0, 0.0, 3.72, -3.71, 0.05, 0.04, 0.05, -0.06, -0.06, -0.06, -0.0, 0.0, 3.68, -3.7, 0.03, 0.08, 0.06, -0.06, -0.06, -0.0, 0.0, 0.0, 3.58, -3.63, 0.08, -0.09, 0.17], "structure": {"cell_A": [[5.448, 0.0, 0.0], [0.0, 7.704, 0.0], [0.0, 0.0, 51.84]], "symbols": "Cu S Cu Nb S S S Cu Cu S Cu Nb S S S Cu Cu S Cu Nb S S S Cu Cu S Cu Nb S S S Cu Cu S Cu Nb S S S Cu O O O Bi Bi Fe Fe O O O O O O Bi Bi Fe Fe O O O O O O Bi Bi Fe Fe O O O O O O Bi Bi Fe Fe O O O O O O Bi Bi Fe Fe O O O O O O Bi Bi Fe Fe O O O O O O Bi Bi Fe Fe O O O", "substrate_atoms": 40, "positions_from_the_learned_potential_A": [[2.97, 5.98, 7.1], [4.18, 4.19, 6.66], [0.01, 3.94, 8.59], [2.74, 3.85, 8.48], [1.4, 5.81, 8.66], [1.36, 2.04, 8.55], [4.03, 3.81, 10.4], [2.67, 1.93, 10.45], [2.77, 5.74, 10.51], [4.06, 0.0, 10.52], [0.0, 0.0, 12.4], [2.72, 0.0, 12.4], [1.39, 1.89, 12.4], [1.39, 5.82, 12.4], [4.06, 0.0, 14.29], [2.72, 5.78, 14.33], [2.72, 1.93, 14.33], [4.06, 3.85, 14.37], [0.0, 3.85, 16.26], [2.72, 3.85, 16.26], [1.39, 5.74, 16.26], [1.39, 1.96, 16.26], [4.06, 3.85, 18.14], [2.72, 1.93, 18.18], [2.72, 5.78, 18.18], [4.06, 0.0, 18.22], [0.0, 0.0, 20.11], [2.72, 0.0, 20.11], [1.39, 1.89, 20.11], [1.39, 5.82, 20.11], [4.1, 0.01, 21.98], [2.73, 5.81, 22.08], [2.69, 1.91, 22.08], [3.78, 3.84, 21.97], [5.18, 3.04, 23.42], [2.54, 3.89, 24.14], [1.73, 6.08, 24.08], [1.41, 1.76, 23.91], [4.57, 4.07, 25.32], [3.77, 6.23, 24.98], [0.08, 3.49, 45.08], [1.99, 7.52, 45.18], [3.18, 5.21, 44.64], [1.13, 5.62, 44.31], [1.03, 1.9, 43.97], [3.34, 7.59, 43.96], [3.94, 3.65, 44.13], [3.33, 1.85, 43.98], [1.72, 3.75, 42.83], [4.72, 7.07, 42.87], [2.06, 7.12, 42.52], [4.44, 3.8, 42.32], [0.4, 1.66, 41.65], [3.61, 1.98, 41.23], [3.57, 5.78, 41.28], [0.67, 3.72, 41.28], [0.64, 7.5, 41.28], [0.41, 5.58, 40.87], [4.35, 7.66, 40.14], [2.0, 3.26, 39.94], [4.72, 3.28, 39.77], [1.63, 7.62, 39.61], [3.11, 5.54, 38.85], [0.86, 5.77, 38.47], [0.85, 1.92, 38.47], [3.35, 7.52, 38.47], [3.36, 3.67, 38.46], [3.11, 1.69, 38.08], [1.63, 3.77, 37.33], [4.72, 7.13, 37.17], [2.0, 7.13, 36.95], [4.35, 3.77, 36.79], [0.39, 1.69, 36.04], [3.58, 1.92, 35.65], [3.58, 5.77, 35.65], [0.63, 3.67, 35.66], [0.63, 7.52, 35.65], [0.39, 5.54, 35.27], [4.35, 7.62, 34.51], [1.99, 3.28, 34.35], [4.72, 3.28, 34.14], [1.63, 7.62, 33.98], [3.11, 5.54, 33.22], [0.86, 5.77, 32.84], [0.85, 1.92, 32.83], [3.35, 7.52, 32.84], [3.36, 3.67, 32.83], [3.11, 1.69, 32.45], [1.63, 3.77, 31.69], [4.71, 7.07, 31.55], [1.97, 7.12, 31.29], [4.38, 3.8, 31.2], [0.36, 1.69, 30.43], [3.52, 1.94, 30.07], [3.52, 5.75, 30.12], [0.6, 3.64, 30.01], [0.59, 7.55, 30.02], [0.38, 5.54, 29.59], [4.29, 7.65, 29.08], [1.91, 3.25, 28.69], [4.67, 3.23, 28.54], [1.51, 7.66, 28.27], [3.07, 5.64, 27.63], [0.79, 5.73, 27.31], [0.9, 1.84, 26.93], [3.48, 7.57, 27.4], [3.29, 3.65, 27.34], [3.05, 1.61, 26.9], [1.84, 3.76, 26.09], [4.89, 7.28, 26.2]], "relaxed_positions_A": [[2.97, 5.98, 7.1], [4.18, 4.19, 6.66], [0.01, 3.94, 8.59], [2.74, 3.85, 8.48], [1.4, 5.81, 8.66], [1.36, 2.04, 8.55], [4.03, 3.81, 10.4], [2.67, 1.93, 10.45], [2.77, 5.74, 10.51], [4.06, 0.0, 10.52], [0.0, 0.0, 12.4], [2.72, 0.0, 12.4], [1.39, 1.89, 12.4], [1.39, 5.82, 12.4], [4.06, 0.0, 14.29], [2.72, 5.78, 14.33], [2.72, 1.93, 14.33], [4.06, 3.85, 14.37], [0.0, 3.85, 16.26], [2.72, 3.85, 16.26], [1.39, 5.74, 16.26], [1.39, 1.96, 16.26], [4.06, 3.85, 18.14], [2.72, 1.93, 18.18], [2.72, 5.78, 18.18], [4.06, 0.0, 18.22], [0.0, 0.0, 20.11], [2.72, 0.0, 20.11], [1.39, 1.89, 20.11], [1.39, 5.82, 20.11], [4.1, 0.02, 21.98], [2.74, 5.82, 22.09], [2.69, 1.91, 22.08], [3.78, 3.84, 21.95], [5.15, 3.0, 23.42], [2.52, 3.9, 24.15], [1.75, 6.12, 24.09], [1.39, 1.75, 23.91], [4.56, 4.11, 25.31], [3.76, 6.29, 25.01], [0.07, 3.5, 45.14], [1.98, 7.53, 45.23], [3.17, 5.22, 44.69], [1.12, 5.63, 44.36], [1.02, 1.9, 44.02], [3.32, 7.6, 44.01], [3.93, 3.66, 44.18], [3.32, 1.86, 44.03], [1.71, 3.76, 42.89], [4.71, 7.08, 42.93], [2.05, 7.13, 42.57], [4.43, 3.8, 42.37], [0.39, 1.67, 41.7], [3.59, 1.99, 41.28], [3.56, 5.79, 41.33], [0.66, 3.73, 41.33], [0.63, 7.51, 41.33], [0.4, 5.59, 40.92], [4.34, 7.67, 40.19], [1.98, 3.26, 39.99], [4.71, 3.28, 39.82], [1.61, 7.63, 39.66], [3.1, 5.55, 38.9], [0.84, 5.78, 38.52], [0.84, 1.93, 38.52], [3.34, 7.53, 38.52], [3.34, 3.68, 38.51], [3.1, 1.7, 38.13], [1.62, 3.77, 37.38], [4.71, 7.14, 37.22], [1.98, 7.14, 37.0], [4.34, 3.78, 36.84], [0.38, 1.7, 36.09], [3.57, 1.93, 35.71], [3.57, 5.78, 35.7], [0.62, 3.68, 35.71], [0.62, 7.53, 35.7], [0.38, 5.55, 35.32], [4.34, 7.63, 34.56], [1.98, 3.28, 34.4], [4.71, 3.28, 34.19], [1.61, 7.63, 34.03], [3.1, 5.55, 33.27], [0.84, 5.78, 32.89], [0.84, 1.93, 32.88], [3.34, 7.53, 32.89], [3.34, 3.68, 32.88], [3.1, 1.7, 32.5], [1.62, 3.77, 31.75], [4.72, 7.04, 31.59], [1.97, 7.08, 31.33], [4.35, 3.83, 31.21], [0.36, 1.69, 30.52], [3.53, 1.96, 30.07], [3.54, 5.75, 30.13], [0.63, 3.63, 30.02], [0.61, 7.56, 30.02], [0.36, 5.55, 29.55], [4.27, 7.69, 29.07], [1.94, 3.24, 28.72], [4.69, 3.17, 28.56], [1.51, 7.68, 28.23], [3.08, 5.61, 27.66], [0.8, 5.73, 27.3], [0.9, 1.82, 26.85], [3.45, 7.57, 27.38], [3.32, 3.63, 27.32], [3.05, 1.63, 26.88], [1.8, 3.78, 26.05], [4.92, 7.28, 26.21]], "largest_force_eV_per_A": 0.061}, "notes_on_the_results": {"warnings": ["Cu₃NbS₄'s bare levels, and so the dipole, are those of its partly filled plane, and may be far from a real surface's. So may the line-up, where the crystals hardly bond.", "BiFeO₃'s bare levels, and so the dipole, are those of its partly filled plane, and may be far from a real surface's. So may the line-up, where the crystals hardly bond.", "The joined cell has rearranged, moving an atom of Cu in Cu₃NbS₄ by 1.4 Å, and another search could end elsewhere.", "Alone, the slab of Cu₃NbS₄ has rearranged, moving an atom of Cu by 4.0 Å. Its bare levels are that slab's, and the work is measured against it.", "Alone, the slab of BiFeO₃ has rearranged, moving an atom of O by 2.6 Å. Its bare levels are that slab's, and the work is measured against it.", "The joined cell is the search's own, and wasn't started again from the lower bare slabs, so it may not be the lowest. A lower one would have a higher work, and could have another line-up and dipole.", "The comparison with measurements had each search's own bare slabs and joined cell, so it doesn't test a work that is found this way."]}, "run_times": ["structure search with the learned potential PET-MAD and D3 (110 atoms): 426 s on 16 vCPUs (Intel Xeon).", "r²SCAN+rVV10 potentials and edges of a bulk crystal in our DFT code, 2 runs (8 to 10 atoms): 8 to 40 s each on 16 vCPUs (AMD EPYC, Intel Xeon).", "HSE06 band edges of a bulk crystal in our DFT code, 2 runs (8 to 10 atoms): 28 s each on 16 vCPUs (AMD EPYC).", "r²SCAN+rVV10 relaxation of a slab in our DFT code, 7 runs (40 to 110 atoms): 33 to 1,060 s each on 16 vCPUs (AMD EPYC, Intel Xeon).", "r²SCAN+rVV10 single point of a slab in our DFT code, 7 runs (40 to 110 atoms): 26 to 462 s each on 16 vCPUs (AMD EPYC).", "r²SCAN+rVV10 single point of the table's slab in our DFT code (40 atoms): 36 s on 16 vCPUs (AMD EPYC).", "r²SCAN+rVV10 relaxation of the film that starts from the table's slab in our DFT code (70 atoms): 172 s on 16 vCPUs (Intel Xeon).", "r²SCAN+rVV10 single point of the film that starts from the table's slab in our DFT code (70 atoms): 280 s on 16 vCPUs (Intel Xeon).", "HSE06 band edges of Cu₃NbS₄, at listed points and over the zone, in our DFT code (8 atoms): 17 s on 16 vCPUs (AMD EPYC).", "HSE06 band edges of BiFeO₃, at listed points and over the zone, in our DFT code (10 atoms): 37 s on 16 vCPUs (Intel Xeon)."]}